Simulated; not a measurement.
{"film": "amorphous InGaZnO₄ (cooled at 270 K/ps)", "defect": "an oxygen vacancy", "series": "Oxygen vacancies in amorphous InGaZnO₄ (cooled at 270 K/ps), from site to site", "method": "Plane-wave PAW DFT in our DFT code, at the one k-point (¼, ¼, ¼) and at the film's own fixed lattice. r²SCAN found the structures, with the middle of a smooth cutoff at 330 eV in the searches and then at 540 eV. HSE06, DD-PBE0 and HISS are single points at those structures, at 510 eV. DD-PBE0 has 1/ε∞ = 0.279 of exact exchange, by the film's calculated ε∞, and HISS is a double range-separated hybrid. An even number of electrons was relaxed without spin, and then tested for a lower magnetic state in r²SCAN, but in the hybrids only at saddles with a narrow gap. \"HSE06, relaxed\" is no single point, but has each structure converged again in HSE06. At each charge DFT relaxed starting structures about the site, and for a full shell that stayed there a learned potential proposed more. The lowest form at the site was taken, which needn't be the lowest in the cell. Where hops were searched, it then settled, step by step, into any lower minimum that it reaches with its electrons kept, either over less than 0.2 eV or, if that minimum is no hop away, by a way no higher than its lowest hop. Values are for the settled form unless they say otherwise. A vacancy lies at that O site of the perfect film which is left over when all O are matched to those by the least movement, so it can move while trapped electrons stay on some of the same metals. An ionised one often settles at another site, and its main level then includes that move. Annealing, which wasn't done, would let an ionised one find lower sites and the glass close up further about it, and so raise its levels. A hop moves an O or H by over 1.5 Å to another site, or changes what an H is bonded to. It keeps any trapped electrons at every minimum and saddle on its way, and in r²SCAN has a barrier back of at least 0.15 eV. Its barrier is r²SCAN's highest saddle over the start, with no zero-point energy or correction for images. Where it has several, those within 0.1 eV of that one were tested too, and some lower ones, as where its prefactor is large. Its rate adds the waiting time over any of them that lengthens the wait by a quarter or more in some method. An untested one may still be the slowest. A rate is along that one way, and counts no time in any minimum but the start. A hop's end may fall further. A single hop may be undone, so these aren't the activation energies of diffusion. Climbing-image nudged elastic bands (NEBs) ran towards the likeliest neighbouring minima. A saddle was sought at each hump, and any that converged was relaxed down both sides, until saddles, or NEBs with no hump, joined the two ends, or a few rounds had run. The lowest hops found are given, with each sort of end in turn. Rates are from harmonic transition-state theory with quantum modes and no thermal expansion, times Skodje and Truhlar's tunnelling factor for a parabolic barrier. A prefactor is one saddle's rate divided by exp(−barrier/kT), so it includes the zero-point energy, which the barrier leaves out. Every method's rate has r²SCAN's prefactor, in which any other mode within 15 cm⁻¹ of zero counts as 15. The modes are the whole cell's, at the lower cutoff. Structures and charges are r²SCAN's. In, Ga and Zn count as bonded to O within 2.65, 2.35 and 2.5 Å, and to H within 2.45, 2.2 and 2.25. A bond to O is broken or made if it passes that by 0.15 Å on both sides. Coordinates are in Å from the O, the vacant site, the H or the middle of two H.", "film's_making": "The film is modelled by 8 cubic, periodic and stoichiometric cells of 168 atoms, with no surface and no hydrogen of their own. A learned potential cooled each from a melt, at 270 K/ps from 1,900 to 700 K, at no pressure. r²SCAN relaxed the cells to zero pressure, though a cube keeps a shear stress of about 1 GPa, and aged them: it put a vacancy (neutral, and +2) or a proton at each O, or a hydride beside each metal atom, relaxed, undid that and relaxed again, and kept any form that was over 0.04 eV lower with no O–O or metal–metal bond. A wider search can still find lower ones. A sputtered or ALD film isn't made so, and its structure may differ.", "known_errors": "At 34 sites r²SCAN's search was repeated with twice the effort and another seed. Of their 50 lowest barriers, 37 stayed within 0.05 eV. The rest moved by a median of 24%, and three several-fold, mostly as the defect began in another form. At the full cutoff and with opposite finite differences, 12 hops' r²SCAN prefactors moved by 0.08 of a decade (root mean square; 20%), but the harmonic approximation itself wasn't tested. Converged again in cells eight times as large, in r²SCAN at the lower cutoff, 61 barriers moved by 0.10 eV (root mean square; 12% of their mean), and most where the defect rearranges the film widely. Nine more had saddles whose filled level lay over r²SCAN's conduction edge or within 0.3 eV of it, and at least four of those ionised. Even with their electrons kept at the defect, the nine fell by 25% on average (17% in HSE06 at those structures), and two by over 75%. At the same structures, 31 r²SCAN barriers differed in VASP by 0.05 eV (root mean square; 6%). Against the RPA at the same structures, 36 barriers of defects with H were on average 12% lower in r²SCAN, and 7 to 8% in HSE06 and DD-PBE0, while HISS's scattered by 12%. For 24 of bare vacancies, the root mean square difference was 5% in HSE06 and DD-PBE0, 10% in r²SCAN and 14% in HISS. ", "lab_check": "We found no measured barrier or rate that is known to be this defect's, so these values are unchecked. Models of films' anneals and transistors' drift that were built on like calculations have missed their tests against measurements.", "cell": {"atoms": "In24 Ga24 Zn24 O96", "side_Å": 12.96, "film's_density_g/cm³": 5.75}, "site": "cell 8, site 81 (In3Ga), an O that was chosen at random, apart from its cell's others", "charges": [{"charge": "+2", "start": {"vacant_O_site_in_the_perfect_film": {"its_metals_(and_how_many_O_each_has)": "Ga at 1.93 Å (4 O), In at 2.11 Å (6 O), In at 2.20 Å (5 O), In at 2.31 Å (6 O)", "Bader_charge_e": -1.31, "electron's_potential_energy_over_the_mean_at_O_eV": -0.48}}, "search": "12 relaxations at neighbouring places, 27 NEBs and 21 saddles", "hops": [{"hop": "the vacancy moves", "saddles_on_the_way": 2, "film's_change": {"furthest_move": "O by 2.07 Å", "move_over_0.5_Å": "8 O, 4 Zn, 1 Ga and 1 In", "bonds_broken": "3 In–O, 2 Ga–O and 3 Zn–O", "bonds_made": "2 In–O, 3 Ga–O and 4 Zn–O"}, "saddle": {"its_unstable_mode_moves_most": "O", "moving_O's_metals": "In at 2.03 Å (5 O), In at 2.03 Å (6 O)", "atoms_within_3.5_Å_of_the_moving_O_xyz": "O 0.00 0.00 0.00; In -0.11 -1.93 -0.62; In 0.31 0.71 1.88; O 1.50 -1.21 -2.13; Ga -2.65 0.96 -0.96; O 1.74 1.61 -1.84; Ga 2.74 0.03 -1.49; O -3.10 -0.24 0.33; O -1.53 1.79 -2.14; O -1.58 -2.66 0.73; O -0.97 2.59 1.71; O -1.52 0.09 2.96; Ga 0.18 1.87 -2.77; O 1.05 -1.11 3.00; O 1.43 -3.10 0.20; O 1.59 2.60 1.63", "imaginary_wavenumber_cm⁻¹": 69}, "end": {"metals_about_the_emptied_site": "Ga2Zn"}, "end_over_the_start_eV": {"r²SCAN": -1.04, "HSE06": -1.0, "DD-PBE0": -1.01, "HISS": -1.0}, "barrier_eV": {"r²SCAN": 0.32, "HSE06": 0.32, "DD-PBE0": 0.32, "HISS": 0.33}, "barrier's_range_across_methods": {"eV": 0.01, "percent_of_their_mean": 4}, "zero-point_change_eV": -0.02, "rates": {"100 °C": {"prefactor_THz": 6.8, "log10_of_the_rate_per_second": {"r²SCAN": 8.5, "HSE06": 8.5, "DD-PBE0": 8.4, "HISS": 8.3}, "range_in_decades": 0.2}, "250 °C": {"prefactor_THz": 6.5, "log10_of_the_rate_per_second": {"r²SCAN": 9.7, "HSE06": 9.7, "DD-PBE0": 9.7, "HISS": 9.6}, "range_in_decades": 0.1}, "400 °C": {"prefactor_THz": 6.5, "log10_of_the_rate_per_second": {"r²SCAN": 10.4, "HSE06": 10.4, "DD-PBE0": 10.4, "HISS": 10.3}, "range_in_decades": 0.1}}}, {"hop": "the vacancy moves", "saddles_on_the_way": 3, "film's_change": {"furthest_move": "O by 1.83 Å", "move_over_0.5_Å": "6 O, 2 In and 1 Zn", "bonds_broken": "4 In–O and 3 Zn–O", "bonds_made": "3 In–O and 2 Zn–O"}, "saddle": {"its_unstable_mode_moves_most": "O", "moving_O's_metals": "In at 2.01 Å (5 O), In at 2.03 Å (5 O)", "atoms_within_3.5_Å_of_the_moving_O_xyz": "O 0.00 0.00 0.00; In 1.29 -1.54 0.09; In -0.32 1.99 0.22; In -0.89 -0.89 -2.50; O -2.21 1.34 1.12; O 0.70 -2.08 -1.78; In -1.25 0.15 2.66; O -2.37 -1.53 -1.13; O 0.03 2.03 2.33; O 3.34 -0.39 0.04; O -2.42 -1.59 1.73; In -3.39 -0.23 0.27", "imaginary_wavenumber_cm⁻¹": 124}, "end": {"metals_about_the_emptied_site": "In3"}, "end_over_the_start_eV": {"r²SCAN": 0.68, "HSE06": 0.7, "DD-PBE0": 0.71, "HISS": 0.75}, "barrier_eV": {"r²SCAN": 0.9, "HSE06": 0.94, "DD-PBE0": 0.96, "HISS": 1.04}, "barrier's_range_across_methods": {"eV": 0.14, "percent_of_their_mean": 15}, "zero-point_change_eV": -0.02, "rates": {"100 °C": {"prefactor_THz": 3.3, "log10_of_the_rate_per_second": {"r²SCAN": 0.4, "HSE06": -0.2, "DD-PBE0": -0.5, "HISS": -1.5}, "range_in_decades": 1.9}, "250 °C": {"prefactor_THz": 3.2, "log10_of_the_rate_per_second": {"r²SCAN": 3.9, "HSE06": 3.4, "DD-PBE0": 3.2, "HISS": 2.5}, "range_in_decades": 1.4}, "400 °C": {"prefactor_THz": 3.1, "log10_of_the_rate_per_second": {"r²SCAN": 5.8, "HSE06": 5.4, "DD-PBE0": 5.3, "HISS": 4.7}, "range_in_decades": 1.1}}, "notes": ["At the end, relaxing in HSE06 led to another structure, with a move of 1.6 Å, so that has no value."]}, {"hop": "the vacancy moves", "saddles_on_the_way": 3, "film's_change": {"furthest_move": "O by 3.45 Å", "move_over_0.5_Å": "10 O, 1 Zn, 2 In and 1 Ga", "bonds_broken": "5 In–O and 2 Zn–O", "bonds_made": "6 In–O, 1 Ga–O and 2 Zn–O"}, "saddle": {"its_unstable_mode_moves_most": "O", "moving_O's_metals": "In at 2.14 Å (5 O), In at 2.23 Å (5 O), In at 2.45 Å (6 O), In at 2.54 Å (6 O)", "atoms_within_3.5_Å_of_the_moving_O_xyz": "O 0.00 0.00 0.00; In 0.43 -0.24 -2.08; In 1.80 -1.01 0.85; In -2.17 0.47 1.03; In 0.84 2.24 0.86; O 1.97 -1.42 -1.16; O -0.92 1.84 1.98; In -0.86 -2.65 0.69; O 1.96 0.71 1.97; O -1.65 -1.32 1.99; O -2.59 1.42 -0.77; O -0.72 1.25 -2.89", "imaginary_wavenumber_cm⁻¹": 152}, "end": {"metals_about_the_emptied_site": "In3"}, "end_over_the_start_eV": {"r²SCAN": 0.42, "HSE06": 0.56, "DD-PBE0": 0.59, "HISS": 0.77}, "barrier_eV": {"r²SCAN": 1.0, "HSE06": 1.13, "DD-PBE0": 1.15, "HISS": 1.27}, "barrier's_range_across_methods": {"eV": 0.28, "percent_of_their_mean": 24}, "zero-point_change_eV": -0.01, "rates": {"100 °C": {"prefactor_THz": 2.5, "log10_of_the_rate_per_second": {"r²SCAN": -1.1, "HSE06": -2.9, "DD-PBE0": -3.2, "HISS": -4.8}, "range_in_decades": 3.7}, "250 °C": {"prefactor_THz": 2.4, "log10_of_the_rate_per_second": {"r²SCAN": 2.8, "HSE06": 1.5, "DD-PBE0": 1.3, "HISS": 0.1}, "range_in_decades": 2.7}, "400 °C": {"prefactor_THz": 2.3, "log10_of_the_rate_per_second": {"r²SCAN": 4.9, "HSE06": 3.9, "DD-PBE0": 3.7, "HISS": 2.8}, "range_in_decades": 2.1}}, "notes": ["At the end, relaxing in HSE06 led to another structure, with a move of 0.9 Å, so that has no value."]}], "notes": ["At the start, relaxing in HSE06 led to another structure, with a move of 0.5 Å, so that has no value."]}, {"charge": "0", "start": {"vacant_O_site_in_the_perfect_film": {"its_metals_(and_how_many_O_each_has)": "Ga at 1.93 Å (4 O), In at 2.11 Å (6 O), In at 2.20 Å (5 O), In at 2.31 Å (6 O)", "Bader_charge_e": -1.31, "electron's_potential_energy_over_the_mean_at_O_eV": -0.48}, "trapped_electrons": {"of_the_highest_filled_level": "In with 4 O has 16% (and gains 0.66 e), In with 3 O has 12% (and gains 0.51 e)", "closest_of_those_metals": "In–In at 2.68 Å, against 3.25 in the perfect film"}}, "search": "13 relaxations at neighbouring places, 18 NEBs and 17 saddles", "ionising": "It can give electrons to the conduction band. In r²SCAN the lowest such way found has its top 0.89 eV over the start. That is only an upper bound, and has no rate, since the band lies well over its true edge at this k-point. That way is lower than any hop that was found at this charge, so in r²SCAN it would probably ionise first.", "hops": [{"hop": "the vacancy moves", "saddles_on_the_way": 2, "film's_change": {"furthest_move": "O by 2.34 Å", "move_over_0.5_Å": "2 O, 1 In, 2 Zn and 1 Ga", "bonds_broken": "1 In–O, 2 Ga–O and 1 Zn–O", "bonds_made": "3 In–O, 1 Ga–O and 1 Zn–O"}, "saddle": {"its_unstable_mode_moves_most": "O", "moving_O's_metals": "In at 2.07 Å (5 O), In at 2.09 Å (5 O), Ga at 2.29 Å (6 O)", "atoms_within_3.5_Å_of_the_moving_O_xyz": "O 0.00 0.00 0.00; In 0.39 -1.01 1.77; In -1.78 -0.27 -1.06; Ga 1.17 1.35 -1.43; Ga 1.11 -1.86 -1.20; O 0.06 0.27 -2.50; O 2.36 -0.48 -1.21; O -0.32 0.51 2.95; In -0.95 2.30 1.84; O 2.61 0.09 1.67; O -2.93 -0.96 0.57; O 2.09 2.38 -0.08; O -0.09 2.92 -1.70", "imaginary_wavenumber_cm⁻¹": 291}, "end": {"trapped_electrons": {"of_the_highest_filled_level": "In with 4 O has 17% (and gains 0.60 e), Ga with 3 O has 15% (and gains 0.56 e)", "closest_of_those_metals": "In–Ga at 2.77 Å, against 3.24 in the perfect film"}, "metals_about_the_emptied_site": "In2Ga"}, "end_over_the_start_eV": {"r²SCAN": 0.03, "HSE06": 0.17, "DD-PBE0": 0.22, "HISS": 0.39, "HSE06, relaxed": 0.18}, "barrier_eV": {"r²SCAN": 2.06, "HSE06": 2.48, "DD-PBE0": 2.7, "HISS": 3.29}, "barrier's_range_across_methods": {"eV": 1.23, "percent_of_their_mean": 47}, "zero-point_change_eV": -0.15, "rates": {"100 °C": {"prefactor_THz": 2300.0, "log10_of_the_rate_per_second": {"DD-PBE0": -21.1}}, "250 °C": {"prefactor_THz": 1200.0, "log10_of_the_rate_per_second": {"DD-PBE0": -10.9}}, "400 °C": {"prefactor_THz": 930.0, "log10_of_the_rate_per_second": {"DD-PBE0": -5.2}}}, "notes": ["At the saddle, in r²SCAN, HSE06 and HISS, the highest filled level lies over the conduction edge or within 0.3 eV of it, so in a larger cell the band may take its electrons.", "At the saddle, a run in relaxed HSE06 failed."]}]}], "note_on_the_runs": "A run of rough relaxations has up to four, with the time of all and the steps of the longest.", "run_times": ["rough r²SCAN relaxations of a search, in our DFT code, 7 runs (167 atoms): 60 to 512 s each on 8 vCPUs (AMD EPYC).", "rough r²SCAN bands, with their saddles and descents, in our DFT code, 45 runs (167 atoms): 88 to 1,559 s each on 8 vCPUs (AMD EPYC, Intel Xeon).", "r²SCAN saddle search and single point, in our DFT code, 5 runs (167 atoms): 219 to 423 s each on 8 vCPUs (AMD EPYC).", "single points in HSE06, DD-PBE0, HISS, with the search for lower states, in our DFT code, 7 runs (167 atoms): 42 to 108 s each on one H200.", "HSE06 saddle search and single point, in our DFT code, 3 runs (167 atoms): 28 to 40 s each on one H200.", "r²SCAN relaxation and single point, in our DFT code, 4 runs (167 atoms): 187 to 447 s each on 8 vCPUs (AMD EPYC, Intel Xeon).", "HSE06 relaxation and single point, in our DFT code, 4 runs (167 atoms): 21 to 25 s each on one H200.", "the whole cell's rough r²SCAN force constants, by finite differences, in our DFT code, 5 runs (167 atoms): 156 to 189 s each on one H200.", "the whole cell's rough r²SCAN force constants, by finite differences, in our DFT code (167 atoms): 186 s on one H100.", "single points in HSE06, DD-PBE0, HISS, with the search for lower states, in our DFT code (167 atoms): 42 s on one H100."]}